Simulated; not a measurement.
{"formula": "FrEuF3", "space_group": "Pm-3m", "property": "plasma frequency and Fermi velocity", "method": {"name": "r²SCAN", "program": "The DFT code and BoltzTraP2 26.3.1", "known_error": "In our tests on 28 metals, its plasma frequencies missed the measured ones by 13% in the median and were mostly too high, most of all in the magnets Fe and FeSn, at 1.7 and 2.6 times the measured."}, "notes": ["BoltzTraP2 interpolated the bands from 1120 irreducible k-points. The sums over the Fermi surface are at 300 K, without spin–orbit coupling. The plasma frequency is Drude's, unscreened. All electrons are taken to have one mean free path λ, which isn't calculated. Correlations that make electrons heavier are left out.", "r²SCAN puts europium's filled 4f states too high, so the real crystal may be a semiconductor, with no Fermi surface.", "These are the figures of the magnetic order that is given, and can change much with that order.", "The remaining notes are on the crystal's structure and ground state.", "Nearly all the compounds of Fr from which the hull is built are copies of like elements' compounds, so a missing competing phase is likelier than usual.", "r²SCAN can make the volume of a compound of divalent Eu 5% too small.", "r²SCAN can choose the wrong magnetic order in a metal."], "caution": "Some of these results are doubtful; see the notes after them.", "structure": {"cell": {"a": 4.802}, "sites": [["Fr", "1a", 0, 0, 0], ["Eu", "1b", 0.5, 0.5, 0.5], ["F", "3c", 0, 0.5, 0.5]], "relaxed_in": "r²SCAN", "starting_structure": "a guess, made by putting other elements into another crystal's structure, with its cell estimated from like compounds, by learned potentials and a fit to DFT's volumes"}, "values": {"plasma_frequency_eV": 0.82, "rms_fermi_velocity_1e5_m_per_s": 1.61, "resistivity_times_mean_free_path_1e-16_ohm_m2": 246, "spin_polarisation_of_current_percent": 44}, "ground_state": {"method": "r²SCAN", "program": "dft", "energy_above_hull_meV_per_atom": 3, "magnetic_order": "ferromagnetic", "kind_of_order_is_decided_in_this_method": false}, "notes_on_the_results": {"notes": ["The mean plasma frequency is 0.70 eV for the majority spin and 0.44 eV for the minority spin, which add in squares. In these sums the two spins have 0.21 and 0.01 states per eV and atom, with root-mean-square velocities of 1.39 and 4.08 × 10⁵ m/s. With one relaxation time, the current's spin polarisation is 44%, in favour of the majority spin.", "In this method it has few carriers, whose number rests on a slight overlap of the bands, so these figures are only rough.", "The remaining notes are on the crystal's structure and ground state.", "The magnetic order is undecided, since the lowest states are too close to rank with confidence.", "r²SCAN puts europium's filled 4f states too high, which often closes a gap, and then makes its magnetic order unreliable. In that functional the crystal's electrons nearly fill whole bands, so the real one may well be a semiconductor.", "Spin–orbit coupling takes the ground state's density of states at the Fermi level from 0.23 to 0.00 per eV per atom."]}, "run_times": {"this_property": ["r²SCAN single point with band energies, 2 runs (5 atoms, 864 k-points, spin-polarised): 40 s (bands at 40 k-points) and 58 s (bands at 85 k-points) on 4 vCPUs (Intel Xeon).", "r²SCAN single point with band energies, 7 runs (5 atoms, 864 k-points, spin-polarised): from 13 s (bands at 182 k-points) to 43 s (bands at 1,120 k-points) on 16 vCPUs (Intel Xeon), summing to 2.8 min.", "BoltzTraP2, band interpolation and Boltzmann transport, 5 runs (5 atoms, 9 bands): from 8 s (85 irreducible k-points) to 24 s (1,120 irreducible k-points) on 4 vCPUs (Intel Xeon), summing to 61 s.", "Together these used 55 vCPU-minutes."]}}